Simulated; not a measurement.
{"formula": "Ba3CaPdO6", "space_group": "R-3c", "property": "lattice thermal conductivity", "of": {"temperature_K": 300}, "method": {"name": "the phonons' Boltzmann equation with three-phonon, four-phonon and isotope scattering, and wave-like tunnelling between branches, on forces from r²SCAN", "program": "The DFT code, phono3py 4.13 and FourPhonon 1.3, with our own scripts for the force constants", "known_error": "In our test of r²SCAN near 300 K on 44 crystals that are bonded in three dimensions, it lay typically 13% above single crystals' measured values and 50% above polycrystals', and one in ten was off by a factor of 2."}, "notes": ["The crystal is taken as perfectly ordered, and any mixing of its elements on one kind of site, as in a solid solution, would usually lower the conductivity, and greatly if their masses differ widely.", "The conductivity is a mean over directions, for the perfect lattice as it is at 0 K, whether or not that survives to this temperature.", "The force constants were fitted to the forces in 64 randomly displaced supercells, with Born charges found by perturbation theory with r²SCAN.", "The strongest bonds set the cubic forces' share, which says little of a loosely held atom.", "The carriers' medians are weighted by the heat that each mode carries, and that of the free path needn't be the product of the other two. These medians follow whichever modes still carry the heat, so more scattering can raise them.", "Branches are counted from the lowest at each wavevector.", "The phonons' mesh has 375 wavevectors, and a listed mode's share of the heat is that of all its equivalent wavevectors together. The modes nearest Γ also stand for the longer waves that the mesh misses, so their shares, and those of the lowest frequencies, depend on the mesh.", "Tunnelling between branches is in the conductivity, and is left out of the shares of the heat and of the medians.", "Wavevectors q are in the reciprocal axes of the conventional cell.", "The remaining notes are on the crystal's structure and ground state.", "In our tests on compounds of Rh, Ir, Pd, Pt or Au with oxygen or a halogen, the gap in r²SCAN was typically 30 to 50% narrower than HSE06's, which may itself be too wide."], "values": {"conductivity_W_per_m_K": 5.3, "conductivity_by_axis_W_per_m_K": {"a": 4.5, "b": 4.5, "c": 7.0}, "isotopically_pure_conductivity_W_per_m_K": 5.4, "conductivity_in_100_nm_grains_W_per_m_K": 3.6, "conductivity_by_axis_within_one_100_nm_grain_W_per_m_K": {"a": 2.8, "b": 2.8, "c": 5.1}, "frequency_below_which_heat_is_carried_in_100_nm_grains_cm-1": {"50%": 70, "90%": 220}, "percent_of_heat_by_the_lowest_three_branches_in_100_nm_grains": 56, "lattice_thermal_diffusivity_mm2_per_s": 2.4, "isochoric_heat_capacity_MJ_per_m3_K": 2.18, "heat_carriers": {"median_free_path_nm": 41, "median_speed_km_per_s": 2.7, "median_lifetime_ps": 12, "percent_of_heat_capacity_that_carries_half_the_heat": 0.97}, "frequency_below_which_heat_is_carried_cm-1": {"50%": 55, "90%": 185}, "percent_of_heat_by_frequency_cm-1": {"0 to 50": 46, "50 to 100": 30, "100 to 150": 10, "150 to 200": 6, "200 to 250": 3, "250 to 300": 2, "over 300": 4}, "percent_of_heat_by_branch": {"1": 21, "2": 24, "3": 24, "4": 2, "5": 2, "6": 1, "7 to 66": 26}, "modes_that_carry_the_most_heat": [{"branch": 3, "at": "q = (1/5, 0, 0)", "equivalent_wavevectors": 6, "frequency_cm-1": 39, "speed_km_per_s": 5.1, "lifetime_ps": 35, "percent_of_heat": 6.6}, {"branch": 1, "at": "q = (1/5, 0, 0)", "equivalent_wavevectors": 6, "frequency_cm-1": 21, "speed_km_per_s": 2.8, "lifetime_ps": 70, "percent_of_heat": 3.9}, {"branch": 3, "at": "q = (0, 0, 1/5)", "equivalent_wavevectors": 2, "frequency_cm-1": 32, "speed_km_per_s": 5.4, "lifetime_ps": 66, "percent_of_heat": 3.6}, {"branch": 3, "at": "q = (1/5, 0, 1/5)", "equivalent_wavevectors": 6, "frequency_cm-1": 49, "speed_km_per_s": 4.9, "lifetime_ps": 23, "percent_of_heat": 3.1}, {"branch": 3, "at": "q = (0, 1/5, 1/5)", "equivalent_wavevectors": 6, "frequency_cm-1": 48, "speed_km_per_s": 4.8, "lifetime_ps": 21, "percent_of_heat": 2.8}, {"branch": 2, "at": "q = (0, 1/5, 1/5)", "equivalent_wavevectors": 6, "frequency_cm-1": 29, "speed_km_per_s": 3.0, "lifetime_ps": 53, "percent_of_heat": 2.8}, {"branch": 2, "at": "q = (1/5, 0, 1/5)", "equivalent_wavevectors": 6, "frequency_cm-1": 29, "speed_km_per_s": 3.0, "lifetime_ps": 52, "percent_of_heat": 2.7}, {"branch": 2, "at": "q = (1/5, 0, 0)", "equivalent_wavevectors": 6, "frequency_cm-1": 21, "speed_km_per_s": 2.8, "lifetime_ps": 43, "percent_of_heat": 2.4}], "heat_capacity_weighted_anharmonic_linewidth_percent_of_frequency": 1.6, "cubic_forces_at_classical_thermal_displacements_percent_of_harmonic": 16, "four_phonon_percent_of_heat_carrying_phonons_scattering": 4, "tunnelling_percent_of_conductivity": 6}, "structure": {"cell": {"a": 10.237, "c": 11.727}, "sites": [["Ba", "18e", 0.3635, 0, 0.25], ["Ca", "6a", 0, 0, 0.25], ["Pd", "6b", 0, 0, 0], ["O", "36f", 0.0181, 0.1684, 0.3935]], "relaxed_in": "r²SCAN", "starting_structure": "a guess, made by putting other elements into another crystal's structure, and relaxing or resizing it with learned potentials"}, "ground_state": {"method": "r²SCAN", "program": "dft", "energy_above_hull_meV_per_atom": 0, "magnetic_order": "none"}, "notes_on_the_results": {"notes": ["The conductivity would be 4% higher without four-phonon scattering, and unchanged in the relaxation-time approximation.", "Our own correction for the longest sound waves, which phono3py's mesh samples poorly, gives 13% of the conductivity.", "The grains' walls are taken to scatter every phonon. The conductivity in grains includes 0.30 W/(m K) of tunnelling, which was calculated again with the walls' scattering added to the modes' widths. The values by axis within one grain include tunnelling.", "Tunnelling isn't calculated again for the mean values without four-phonon scattering and with one isotope of each element, but is held at 0.30 W/(m K).", "By the fitted force constants, the lowest optical mode at Γ is 88 cm⁻¹, with 99% of its kinetic energy on Ba; and the lowest mode of the waves that double the cell, at q = (1/2, 0, 1/2), is 62 cm⁻¹, moving the atoms mostly perpendicular to c, with 76% of its kinetic energy on Ba. A mode can be low because its atoms are heavy, so these shares needn't show which atom is held most loosely.", "A separate calculation of its harmonic spectrum, by frozen waves, found no imaginary mode at its own wavevectors."]}, "run_times": {"this_property": ["Drawing of randomly displaced supercells: 3 s on 4 vCPUs (AMD EPYC).", "r²SCAN single point, 68 runs: from 8 s (66 atoms, 4 k-points) to 33 s (110 atoms, 2×2×2 k-mesh) on 16 vCPUs (AMD EPYC), summing to 18 min.", "r²SCAN DFPT permittivity and Born charges with their ground state (22 atoms, 54 k-points, further k-points of its own for the field's response): 22 s on 16 vCPUs (AMD EPYC).", "phono3py and FourPhonon, phonon Boltzmann transport with three-phonon scattering and randomly sampled four-phonon processes, after a fit of force constants to given forces (22 atoms, 375 three-phonon q-points): 7.5 min on 16 vCPUs (Intel Xeon).", "Together these used 6.8 vCPU-hours."]}}